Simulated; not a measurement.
{"formula": "Y3Mg2Pd3In", "space_group": "Amm2", "property": "plasma frequency and Fermi velocity", "method": {"name": "r²SCAN", "program": "The DFT code and BoltzTraP2 26.3.1", "known_error": "In our tests on 28 metals, its plasma frequencies missed the measured ones by 13% in the median and were mostly too high, most of all in the magnets Fe and FeSn, at 1.7 and 2.6 times the measured."}, "notes": ["BoltzTraP2 interpolated the bands from 3270 irreducible k-points. The sums over the Fermi surface are at 300 K, without spin–orbit coupling. The plasma frequency is Drude's, unscreened. All electrons are taken to have one mean free path λ, which isn't calculated. Correlations that make electrons heavier are left out."], "values": {"plasma_frequency_eV": 3.44, "rms_fermi_velocity_1e5_m_per_s": 3.86, "resistivity_times_mean_free_path_1e-16_ohm_m2": 17.7, "lowest_plasma_frequency_eV": 2.41, "highest_plasma_frequency_eV": 4.79, "resistivity_times_mean_free_path_along_best_axis_1e-16_ohm_m2": 9.84, "resistivity_times_mean_free_path_along_worst_axis_1e-16_ohm_m2": 32.6}, "structure": {"cell": {"a": 3.989, "b": 13.007, "c": 7.531}, "sites": [["Y", "2a", 0, 0, 0], ["Y", "4d", 0, 0.2022, 0.3715], ["Mg", "4e", 0.5, 0.123, 0.7033], ["Pd", "2a", 0, 0, 0.5942], ["Pd", "4e", 0.5, 0.1677, 0.0777], ["In", "2b", 0.5, 0, 0.3356]], "relaxed_in": "r²SCAN", "starting_structure": "a guess, made by putting other elements into another crystal's structure, and relaxing or resizing it with learned potentials"}, "ground_state": {"method": "r²SCAN", "program": "dft", "energy_above_hull_meV_per_atom": 0, "magnetic_order": "none"}, "notes_on_the_results": {"notes": ["The plasma frequency is 4.79 eV along a, 2.60 along b and 2.41 along c, with a root mean square of 3.44. On their own k-mesh, these sums have 0.66 states per eV and atom at the Fermi level.", "The resistivity times λ is 9.84 × 10⁻¹⁶ Ω m² along a, 26.9 along b and 32.6 along c, with a harmonic mean of 17.7."]}, "run_times": {"this_property": ["r²SCAN single point with band energies (9 atoms, 224 k-points, bands at 73 k-points): 35 s on 4 vCPUs (AMD EPYC).", "r²SCAN single point with band energies, 10 runs (9 atoms, 224 k-points): from 13 s (bands at 189 k-points) to 49 s (bands at 1,240 k-points) on 16 vCPUs (AMD EPYC), summing to 5.0 min.", "BoltzTraP2, band interpolation and Boltzmann transport, 4 runs (9 atoms, 7 bands): from 4 s (73 irreducible k-points) to 11 s (1,240 irreducible k-points) on 4 vCPUs (Intel Xeon), summing to 26 s.", "BoltzTraP2, band interpolation and Boltzmann transport (9 atoms, 7 bands, 3,270 irreducible k-points): 39 s on 32 vCPUs (AMD EPYC).", "Together these used 1.8 vCPU-hours."]}}